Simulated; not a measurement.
{"material": "Pnma ScAlO₃(100) on P-4m2 AlGaAs₂(100) [zincblende (110)]", "family": "junctions of semiconductors and insulators", "design": {"substrate": "AlGaAs2", "film": "ScAlO3", "fit": 1}, "method": "One abrupt interface between two stoichiometric slabs in vacuum, at 0 K, with the film strained to the substrate. Indices are on the axes of each space group's standard setting. Each crystal was relaxed beforehand in r²SCAN+rVV10 in VASP. The learned potential PET-MAD ranked its faces and endings, and with D3 chose the arrangement, and but for magnetic metals and some other magnets set the film's thinning and inner displacements and each slab's far face, which DFT holds as they are. r²SCAN+rVV10 in our DFT code (PAW, 480 eV, dipole correction) relaxed up to 6 Å on each side of the interface, and the same atoms of each slab alone, for up to three pairs of endings. The values are those of the pair with the highest work of separation less the cost of its two cuts, which is the potential's less what the bare slabs gain in DFT. Band edges are those of the unstrained bulk crystals in HSE06, plus any spin–orbit shift from r²SCAN in VASP, lined up by the atoms' potentials in each slab's middle, and followed to the interface along any field there.", "check_against_measurements": {"summary": "The valence offsets were compared with published measurements on 103 pairs, whatever face was measured, and the conduction offsets on 40, many of them derived from measured gaps. They were 0.91 and 0.93 eV off (root mean square). Half of the valence offsets were within 0.38 eV, but 19 missed by over 1 eV, and the worst by 3.9 eV. Sorted afterwards, those with a face that is said to be made neutral by a partly filled plane, or with a warning of a field, did no better than predicting no change, and those with a gap of over 6 eV were about 1.2 eV off. The work and the dipole are unchecked. About a fifth of the library was added after this comparison: most of its magnets, ordered alloys and semimetals, every crystal of over 24 atoms, and those with Pr, Nd or a noble gas.", "properties": {"valence offset": {"bar": "missed, with a mean error in a change of 0.92 eV, against a bar of 0.35 and 1.76 for predicting no change", "least_change_taken_as_resolved": "0.95 eV"}, "conduction offset": {"bar": "missed, with a mean error in a change of 0.70 eV, against a bar of 0.35 and 1.42 for predicting no change", "least_change_taken_as_resolved": "0.95 eV"}}}, "warnings": ["Under this face, AlGaAs₂'s ordered cell has planes with unlike shares of Ga and Al, where a random alloy's are alike. So its bare levels and the values belong to this ordering and ending, and needn't be the alloy's.", "AlGaAs₂ is a small ordered cell, which stands for a crystal whose mixed atoms are usually disordered. Its gap and band edges may differ from a random one's by a few tenths of an eV.", "Nothing tests how far the two crystals would react in time, or whether this interface could be grown. Other faces, endings or oxygen contents can give very different values."], "substrate": {"formula": "AlGaAs2", "space_group": "P-4m2", "lattice_lengths_A": [3.996, 3.996, 5.672], "face": "(100)", "cells_in_the_ending": 1, "outer_planes_before_relaxing": "AlAs, GaAs at 2.0 Å", "on_the_relaxed_bare_face": "each element's outermost atom lies at a depth of 0.0 Å for As, 0.7 Å for Al and 2.1 Å for Ga", "hse06_gap_eV": 1.75, "r2scan_rvv10_gap_without_spin_orbit_coupling_eV": 1.46, "spin_orbit_coupling_included": true, "bare_ionisation_energy_eV": 5.41, "bare_electron_affinity_eV": 3.66}, "film": {"formula": "ScAlO3", "space_group": "Pnma", "lattice_lengths_A": [5.224, 7.183, 4.926], "face": "(100)", "cells_in_the_ending": 1, "outer_planes_before_relaxing": "O₂, ScO at 0.7 Å, Al₂O at 1.1 Å, Sc at 1.4 Å", "on_the_relaxed_bare_face": "each element's outermost atom lies at a depth of 0.0 Å for O, 0.6 Å for Sc and 0.9 Å for Al", "note": "The lattice lengths are the unstrained crystal's, and the bare levels the strained film's.", "hse06_gap_eV": 6.54, "r2scan_rvv10_gap_without_spin_orbit_coupling_eV": 5.15, "spin_orbit_coupling_included": false, "bare_ionisation_energy_eV": 7.94, "bare_electron_affinity_eV": 1.4}, "fit": "2 cells of ScAlO₃(100) on 3 of AlGaAs₂(100), with [010] along [011], in 68.0 Å² and 212 atoms; the film is strained by −0.5% and −3.4% in the plane and +1.5% along its normal", "values": {"valence_offset_eV": -3.79, "conduction_offset_eV": 0.99, "work_of_separation_J_per_m2": 0.78, "shortest_distance_across_A": 1.81, "interface_dipole_eV": -1.26, "alignment": "straddling (type I), with the lower conduction edge in AlGaAs₂ and the higher valence edge in AlGaAs₂"}, "standard_errors": {}, "definitions": {"valence_offset_eV": "The film's valence edge less the substrate's.", "conduction_offset_eV": "The film's conduction edge less the substrate's.", "work_of_separation_J_per_m2": "The energy to part the interface into two relaxed slabs, with the film still strained.", "shortest_distance_across_A": "The shortest distance between an atom of the substrate and one of the film.", "interface_dipole_eV": "How far joining raises the film's levels against the substrate's, from where a common vacuum level puts them."}, "search": ["the learned potential PET-MAD, with D3's dispersion, relaxed 32 placings of 2 pairs of endings, and has a work of separation of 0.98 J/m² for this one", "AlGaAs₂ ends, before relaxing and in one cell of its face, in AlAs, GaAs at 2.0 Å", "ScAlO₃ ends, before relaxing and in one cell of its face, in O₂, ScO at 0.7 Å, Al₂O at 1.1 Å, Sc at 1.4 Å", "AlGaAs₂'s indices are on its ordered cell's axes, and its (100) is the (110) face of its parent zincblende"], "other_endings": ["in the same DFT with AlGaAs₂ ending in GaAs, AlAs at 2.0 Å, which ranks 0.27 J/m² behind: valence offset −3.24 eV, conduction offset +1.54 eV, dipole −0.81 eV and work of separation 0.51 J/m², with a bare ionisation energy of 5.51 eV for AlGaAs₂ and O–Ga nearest across (its joined cell's furthest atom, of Ga, moved 0.80 Å)"], "bonding": "shortest distance across 1.81 Å (O–Al, the film's atom first); contacts within 1.17 times their covalent radii and 0.7 Å of both atoms' shortest: O–Al 4.4 per nm² at 1.81–2.01 Å, Al–As 1.5 per nm² at 2.59 Å, Sc–As 2.9 per nm² at 2.70–3.10 Å", "structure": {"cell_A": [[3.996, 5.672, 0.0], [-7.992, 5.672, 0.0], [0.0, 0.0, 56.0]], "symbols": "Ga As Al As Ga As Al As Ga As Al As Ga As Al As Ga As Al As Ga As Al As Ga As Al As Ga As Al As Ga As Al As Ga As Al As Ga As Al As Ga As Al As Ga As Al As Ga As Al As Ga As Al As Ga As Al As Ga As Al As Ga As Al As O O Sc O Al Al O Sc O O O O Sc O Al Al O Sc O O O O Sc O Al Al O Sc O O O O Sc O Al Al O Sc O O O O Sc O Al Al O Sc O O O O Sc O Al Al O Sc O O O O Sc O Al Al O Sc O O O O Sc O Al Al O Sc O O O O Sc O Al Al O Sc O O O O Sc O Al Al O Sc O O O O Sc O Al Al O Sc O O O O Sc O Al Al O Sc O O O O Sc O Al Al O Sc O O O O Sc O Al Al O Sc O O", "substrate_atoms": 72, "positions_from_the_learned_potential_A": [[-4.0, 5.25, 7.98], [-2.0, 9.75, 7.28], [-2.0, 8.52, 9.42], [-4.0, 7.1, 9.53], [-3.99, 5.65, 11.53], [-2.0, 9.89, 11.49], [-2.0, 8.51, 13.51], [-4.0, 7.09, 13.51], [-4.0, 5.67, 15.51], [-2.0, 9.92, 15.51], [-2.0, 8.51, 17.51], [-4.0, 7.09, 17.51], [-4.0, 5.67, 19.5], [-2.0, 9.92, 19.5], [-2.0, 8.51, 21.5], [-4.0, 7.09, 21.5], [-4.0, 5.67, 23.5], [-2.0, 9.92, 23.5], [-2.03, 8.56, 25.56], [-3.99, 7.11, 25.47], [-4.0, 5.61, 27.35], [-6.07, 4.36, 27.62], [-1.96, 8.43, 29.46], [-3.81, 6.8, 29.41], [-4.0, 10.93, 7.98], [1.99, 4.08, 7.28], [2.0, 2.85, 9.42], [-0.0, 1.43, 9.53], [-3.99, 11.33, 11.53], [2.0, 4.22, 11.49], [2.0, 2.84, 13.51], [-0.0, 1.42, 13.51], [0.0, 0.0, 15.51], [2.0, 4.25, 15.51], [2.0, 2.84, 17.51], [-0.0, 1.42, 17.51], [0.0, 0.0, 19.5], [2.0, 4.25, 19.5], [2.0, 2.84, 21.5], [-0.0, 1.42, 21.5], [0.0, 0.0, 23.5], [2.0, 4.25, 23.5], [-5.92, 8.57, 25.49], [0.06, 1.5, 25.49], [0.04, 0.33, 27.61], [2.18, 4.39, 27.47], [-5.48, 8.6, 29.35], [0.07, 2.05, 29.58], [-0.0, 5.25, 7.98], [-2.0, 4.08, 7.28], [-2.0, 2.85, 9.42], [-0.0, 7.1, 9.53], [0.0, 5.65, 11.53], [-2.0, 4.22, 11.49], [-2.0, 2.84, 13.51], [-0.0, 7.09, 13.51], [-0.0, 5.67, 15.51], [-2.0, 4.25, 15.51], [-2.0, 2.84, 17.51], [-0.0, 7.09, 17.51], [-0.0, 5.67, 19.5], [-2.0, 4.25, 19.5], [-2.0, 2.84, 21.5], [-0.0, 7.09, 21.5], [-0.0, 5.67, 23.5], [-2.0, 4.25, 23.5], [-2.04, 2.72, 25.39], [-0.07, 7.04, 25.55], [-0.08, 5.28, 27.3], [-2.16, 4.07, 27.37], [-2.27, 2.57, 29.26], [-0.2, 6.78, 29.14], [-5.27, 5.06, 48.72], [-3.46, 7.63, 48.71], [-2.9, 9.56, 48.14], [1.43, 2.24, 48.22], [1.84, 3.94, 47.76], [-0.03, 1.28, 47.76], [-1.26, 8.4, 47.83], [-5.01, 6.8, 47.65], [-7.01, 5.61, 46.85], [-4.55, 9.1, 46.85], [-4.51, 4.8, 46.17], [-2.96, 7.01, 46.16], [3.11, 5.3, 45.62], [-5.48, 7.14, 45.48], [-4.02, 8.2, 45.23], [-5.99, 5.4, 45.23], [-2.52, 9.3, 45.04], [-3.06, 5.43, 44.79], [-7.47, 5.91, 44.18], [-4.99, 9.43, 44.19], [-5.0, 5.18, 43.59], [-3.48, 7.35, 43.59], [-3.07, 9.68, 42.97], [1.48, 2.2, 42.8], [2.0, 3.96, 42.57], [0.0, 1.12, 42.57], [-1.47, 8.55, 42.34], [-4.92, 6.74, 42.17], [-6.98, 5.58, 41.55], [-4.51, 9.08, 41.55], [-4.51, 4.82, 40.93], [-2.98, 6.99, 40.94], [3.07, 5.32, 40.32], [-5.47, 7.13, 40.14], [-3.99, 8.21, 39.92], [-5.99, 5.38, 39.92], [-2.51, 9.29, 39.69], [-3.07, 5.43, 39.52], [-7.48, 5.93, 38.9], [-5.0, 9.43, 38.9], [-5.0, 5.18, 38.28], [-3.48, 7.35, 38.28], [-3.07, 9.68, 37.66], [1.48, 2.2, 37.49], [2.0, 3.96, 37.27], [0.0, 1.12, 37.27], [-1.47, 8.55, 37.04], [-4.92, 6.74, 36.86], [-6.98, 5.58, 36.25], [-4.51, 9.08, 36.25], [-4.5, 4.81, 35.61], [-2.96, 7.0, 35.59], [3.08, 5.35, 35.07], [-5.42, 7.1, 34.78], [-3.97, 8.24, 34.64], [-6.0, 5.35, 34.64], [-2.49, 9.28, 34.34], [-3.07, 5.45, 34.22], [-7.48, 5.95, 33.65], [-4.97, 9.46, 33.65], [-4.94, 5.11, 32.97], [-3.45, 7.4, 32.87], [-3.1, 9.71, 32.33], [1.36, 2.32, 32.26], [2.06, 4.04, 32.16], [0.01, 1.04, 31.92], [-1.53, 8.61, 31.33], [-5.13, 6.77, 31.73], [-6.73, 5.58, 31.19], [-4.79, 9.05, 30.95], [-1.27, 2.23, 48.72], [0.53, 4.79, 48.71], [1.1, 6.72, 48.14], [-2.56, 5.07, 48.22], [-2.15, 6.77, 47.76], [-4.03, 4.12, 47.76], [2.73, 5.57, 47.83], [-1.01, 3.96, 47.65], [-3.01, 2.78, 46.85], [-0.56, 6.27, 46.85], [-0.51, 1.97, 46.17], [1.04, 4.17, 46.16], [-0.89, 8.13, 45.62], [-1.49, 4.31, 45.48], [-0.02, 5.37, 45.23], [-1.99, 2.57, 45.23], [1.47, 6.46, 45.04], [0.93, 2.59, 44.79], [-3.47, 3.08, 44.18], [-1.0, 6.6, 44.19], [-1.0, 2.34, 43.59], [0.51, 4.51, 43.59], [0.93, 6.85, 42.97], [-2.51, 5.04, 42.8], [-1.99, 6.8, 42.57], [-3.99, 3.96, 42.57], [2.52, 5.71, 42.34], [-0.92, 3.9, 42.17], [-2.98, 2.74, 41.55], [-0.51, 6.24, 41.55], [-0.51, 1.99, 40.93], [1.01, 4.16, 40.94], [-0.92, 8.16, 40.32], [-1.48, 4.3, 40.14], [0.0, 5.38, 39.92], [-2.0, 2.54, 39.92], [1.48, 6.46, 39.69], [0.93, 2.59, 39.52], [-3.48, 3.09, 38.9], [-1.0, 6.6, 38.9], [-1.0, 2.34, 38.28], [0.51, 4.51, 38.28], [0.93, 6.85, 37.66], [-2.51, 5.04, 37.49], [-1.99, 6.8, 37.27], [-3.99, 3.96, 37.27], [2.52, 5.71, 37.04], [-0.92, 3.9, 36.86], [-2.98, 2.74, 36.25], [-0.51, 6.24, 36.25], [-0.54, 1.98, 35.62], [1.0, 4.15, 35.6], [-0.92, 8.15, 35.06], [-1.48, 4.3, 34.79], [-0.0, 5.39, 34.63], [-2.01, 2.54, 34.63], [1.47, 6.46, 34.38], [0.91, 2.53, 34.28], [-3.5, 3.05, 33.57], [-1.02, 6.63, 33.57], [-1.05, 2.33, 32.93], [0.5, 4.57, 32.93], [1.02, 6.83, 32.37], [-2.57, 5.1, 32.11], [-1.94, 6.82, 31.99], [-3.97, 3.88, 32.03], [2.5, 5.72, 31.71], [-0.97, 3.92, 31.61], [-2.81, 2.93, 30.98], [-0.5, 6.14, 30.96]], "relaxed_positions_A": [[-4.0, 5.25, 7.98], [-2.0, 9.75, 7.28], [-2.0, 8.52, 9.42], [-4.0, 7.1, 9.53], [-3.99, 5.65, 11.53], [-2.0, 9.89, 11.49], [-2.0, 8.51, 13.51], [-4.0, 7.09, 13.51], [-4.0, 5.67, 15.51], [-2.0, 9.92, 15.51], [-2.0, 8.51, 17.51], [-4.0, 7.09, 17.51], [-4.0, 5.67, 19.5], [-2.0, 9.92, 19.5], [-2.0, 8.51, 21.5], [-4.0, 7.09, 21.5], [-4.0, 5.67, 23.5], [-2.0, 9.92, 23.5], [-2.01, 8.57, 25.59], [-3.97, 7.1, 25.49], [-3.96, 5.6, 27.41], [-6.01, 4.3, 27.73], [-1.78, 8.22, 29.54], [-3.82, 6.84, 29.48], [-4.0, 10.93, 7.98], [1.99, 4.08, 7.28], [2.0, 2.85, 9.42], [-0.0, 1.43, 9.53], [-3.99, 11.33, 11.53], [2.0, 4.22, 11.49], [2.0, 2.84, 13.51], [0.0, 1.42, 13.51], [0.0, 0.0, 15.51], [2.0, 4.25, 15.51], [2.0, 2.84, 17.51], [0.0, 1.42, 17.51], [0.0, 0.0, 19.5], [2.0, 4.25, 19.5], [2.0, 2.84, 21.5], [0.0, 1.42, 21.5], [0.0, 0.0, 23.5], [2.0, 4.25, 23.5], [-5.9, 8.56, 25.52], [0.08, 1.48, 25.53], [0.08, 0.27, 27.68], [2.18, 4.37, 27.5], [-5.53, 8.63, 29.46], [0.05, 2.07, 29.7], [-0.0, 5.25, 7.98], [-2.0, 4.08, 7.28], [-2.0, 2.85, 9.42], [-0.0, 7.1, 9.53], [0.0, 5.65, 11.53], [-2.0, 4.22, 11.49], [-2.0, 2.84, 13.51], [0.0, 7.09, 13.51], [0.0, 5.67, 15.51], [-2.0, 4.25, 15.51], [-2.0, 2.84, 17.51], [0.0, 7.09, 17.51], [0.0, 5.67, 19.5], [-2.0, 4.25, 19.5], [-2.0, 2.84, 21.5], [0.0, 7.09, 21.5], [0.0, 5.67, 23.5], [-2.0, 4.25, 23.5], [-1.98, 2.79, 25.46], [-0.01, 7.12, 25.39], [0.02, 5.54, 27.19], [-2.01, 4.22, 27.4], [-2.29, 2.74, 29.31], [0.08, 6.8, 29.12], [-5.39, 5.02, 48.91], [-3.58, 7.58, 48.91], [-3.02, 9.51, 48.34], [1.31, 2.19, 48.41], [1.72, 3.89, 47.96], [-0.15, 1.24, 47.96], [-1.38, 8.36, 48.03], [-5.13, 6.75, 47.85], [-7.13, 5.57, 47.04], [-4.67, 9.06, 47.04], [-4.63, 4.76, 46.36], [-3.08, 6.96, 46.36], [2.99, 5.25, 45.81], [-5.61, 7.1, 45.68], [-4.14, 8.16, 45.42], [-6.11, 5.36, 45.42], [-2.65, 9.26, 45.24], [-3.18, 5.38, 44.99], [-7.59, 5.87, 44.38], [-5.11, 9.39, 44.38], [-5.12, 5.13, 43.78], [-3.6, 7.3, 43.78], [-3.19, 9.64, 43.16], [1.36, 2.16, 42.99], [1.88, 3.92, 42.76], [-0.12, 1.08, 42.76], [-1.59, 8.51, 42.53], [-5.04, 6.69, 42.36], [-7.1, 5.53, 41.74], [-4.63, 9.03, 41.74], [-4.63, 4.78, 41.13], [-3.11, 6.95, 41.13], [2.95, 5.28, 40.51], [-5.59, 7.09, 40.34], [-4.11, 8.17, 40.11], [-6.11, 5.33, 40.11], [-2.63, 9.25, 39.88], [-3.19, 5.39, 39.71], [-7.6, 5.88, 39.09], [-5.12, 9.39, 39.09], [-5.12, 5.13, 38.48], [-3.6, 7.3, 38.48], [-3.19, 9.64, 37.86], [1.36, 2.16, 37.69], [1.88, 3.92, 37.46], [-0.12, 1.08, 37.46], [-1.59, 8.51, 37.23], [-5.04, 6.69, 37.06], [-7.1, 5.53, 36.44], [-4.63, 9.03, 36.44], [-4.62, 4.77, 35.83], [-3.12, 6.96, 35.84], [2.95, 5.32, 35.22], [-5.55, 7.07, 35.0], [-4.09, 8.19, 34.81], [-6.11, 5.31, 34.8], [-2.6, 9.23, 34.53], [-3.19, 5.42, 34.43], [-7.59, 5.91, 33.83], [-5.06, 9.42, 33.85], [-5.08, 5.07, 33.17], [-3.58, 7.39, 33.07], [-3.18, 9.66, 32.46], [1.33, 2.23, 32.45], [1.98, 3.97, 32.36], [-0.06, 1.02, 32.07], [-1.58, 8.55, 31.52], [-5.18, 6.7, 31.82], [-6.8, 5.53, 31.34], [-4.88, 9.0, 31.11], [-1.39, 2.18, 48.91], [0.41, 4.75, 48.91], [0.98, 6.68, 48.34], [-2.68, 5.03, 48.41], [-2.27, 6.73, 47.96], [-4.15, 4.07, 47.96], [2.61, 5.52, 48.03], [-1.13, 3.92, 47.85], [-3.14, 2.73, 47.04], [-0.68, 6.22, 47.04], [-0.63, 1.92, 46.36], [0.92, 4.13, 46.36], [-1.01, 8.09, 45.81], [-1.61, 4.26, 45.68], [-0.14, 5.32, 45.42], [-2.11, 2.52, 45.42], [1.35, 6.42, 45.24], [0.81, 2.55, 44.99], [-3.59, 3.03, 44.38], [-1.12, 6.55, 44.38], [-1.13, 2.3, 43.78], [0.39, 4.47, 43.78], [0.81, 6.8, 43.16], [-2.63, 4.99, 42.99], [-2.12, 6.75, 42.76], [-4.11, 3.91, 42.76], [2.4, 5.67, 42.53], [-1.04, 3.86, 42.36], [-3.1, 2.7, 41.74], [-0.63, 6.2, 41.74], [-0.63, 1.94, 41.13], [0.89, 4.11, 41.13], [-1.04, 8.11, 40.51], [-1.6, 4.25, 40.34], [-0.12, 5.33, 40.11], [-2.12, 2.5, 40.11], [1.36, 6.41, 39.88], [0.81, 2.55, 39.71], [-3.6, 3.05, 39.09], [-1.13, 6.55, 39.09], [-1.13, 2.3, 38.48], [0.39, 4.47, 38.48], [0.81, 6.8, 37.86], [-2.63, 4.99, 37.69], [-2.12, 6.75, 37.46], [-4.11, 3.91, 37.46], [2.4, 5.67, 37.23], [-1.04, 3.86, 37.06], [-3.1, 2.7, 36.44], [-0.63, 6.2, 36.44], [-0.66, 1.93, 35.82], [0.87, 4.1, 35.84], [-1.03, 8.11, 35.24], [-1.61, 4.23, 35.0], [-0.12, 5.34, 34.8], [-2.12, 2.47, 34.77], [1.35, 6.41, 34.53], [0.77, 2.5, 34.43], [-3.62, 2.96, 33.72], [-1.26, 6.56, 33.93], [-1.13, 2.3, 33.12], [0.44, 4.4, 33.24], [0.97, 6.81, 32.38], [-2.77, 5.09, 32.37], [-2.03, 6.78, 32.28], [-4.07, 3.84, 32.21], [2.45, 5.65, 31.92], [-1.09, 4.02, 31.83], [-2.84, 3.02, 31.08], [-0.64, 5.96, 31.55]], "largest_force_eV_per_A": 0.04}, "run_times": ["structure search with the learned potential PET-MAD and D3 (212 atoms): 449 s on 16 vCPUs (AMD EPYC).", "r²SCAN+rVV10 potentials and edges of a bulk crystal in our DFT code, 2 runs (4 to 20 atoms): 5 to 7 s each on 16 vCPUs (AMD EPYC, Intel Xeon).", "HSE06 band edges of a bulk crystal in our DFT code, 2 runs (4 to 20 atoms): 9 to 11 s each on 16 vCPUs (AMD EPYC).", "r²SCAN+rVV10 relaxation of a slab in our DFT code, 5 runs (72 to 212 atoms): 46 to 1,480 s each on 16 vCPUs (AMD EPYC, Intel Xeon).", "r²SCAN+rVV10 single point of a slab in our DFT code, 5 runs (72 to 212 atoms): 45 to 460 s each on 16 vCPUs (Intel Xeon)."]}